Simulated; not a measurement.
{"series": "Core-level shifts of the host's atoms around a guest on a site of O next to an interstitial H in wurtzite BeO", "what_changes": "the guest and the charge, and with them at times the shape or the kind of site", "about": "These values are gathered from the members' own records, and the series may have further members that aren't given here. A pair of members is compared in the methods that have both. The methods disagree on it if two put it in opposite orders, each by more than any stated margin, and it's otherwise too close to tell if one is within that margin. Signs are counted likewise. A percentage is null where the mean size is within the margin. Agreement between methods doesn't show that they're right.", "quantities": [{"quantity": "the Be 1s shift of the defect's own Be, or else of the one whose bonds it changes most, or if our count of bonds finds none, of the one within 5.5 Å that has the largest initial-state shift, against its own site in the perfect crystal (or, if it's on none, the mean of the sites), in eV", "methods_and_checks": ["Each is a ΔSCF shift in VASP, with a whole core hole, on r²SCAN's structure in a cell of 224 sites, and is positive for a higher binding energy. A small v is a vacancy. This method missed its lab check: r²SCAN's shifts of hosts' atoms were a mean 56% off those measured for the same bonds at surfaces, at interfaces and in films, mostly too large at charged defects and too small at neutral ones, and its shifts of guests were 89% off. That of Si–H in silicon had the wrong sign, and no metal's line was checked. For Be 1s, r²SCAN's initial-state shifts are rough, and so are its screening parts. The whole shifts aren't affected."], "members": [{"member": "F_O–H_i(-2)", "note": "The Be is on or near a site of its own, 1.4 Å from the nearest part of the defect, and has 1 H at 1.40 Å, 3 O at 1.71 to 1.93 Å, 1 F at 1.75 Å and 2 Be at 2.07 to 2.20 Å.", "r²SCAN": -2.06, "HSE06": -1.96, "PBEsol": -2.01}, {"member": "F_O–H_i(0)", "note": "The Be is on or near a site of its own, 1.6 Å from the nearest part of the defect, and has 1 F at 1.56 Å and 3 O at 1.62 Å.", "r²SCAN": 0.42, "HSE06": 0.41, "PBEsol": 0.4}], "agreement": {"margin": 0.1, "all methods": {"on_each_member's_sign": {"agree": 2, "disagree": 0}, "on_each_pair's_order": {"agree": 1, "disagree": 0}}, "HSE06 against r²SCAN": {"on_each_member's_sign": {"agree": 2, "disagree": 0}, "on_each_pair's_order": {"agree": 1, "disagree": 0}, "mean_difference": 0.045, "mean_absolute_difference_as_percent_of_the_mean_size": 4.4, "mean_absolute_difference_in_changes_between_members_as_percent_of_their_mean_size": 4.4}, "PBEsol against r²SCAN": {"on_each_member's_sign": {"agree": 2, "disagree": 0}, "on_each_pair's_order": {"agree": 1, "disagree": 0}, "mean_difference": 0.015, "mean_absolute_difference_as_percent_of_the_mean_size": 2.8, "mean_absolute_difference_in_changes_between_members_as_percent_of_their_mean_size": 2.8}}}, {"quantity": "the O 1s shift of any O that is bonded to H, or else of the defect's own O, or else of the one whose bonds it changes most, or if our count of bonds finds none, of the one within 5.5 Å that has the largest initial-state shift, against its own site in the perfect crystal (or, if it's on none, the mean of the sites), in eV", "methods_and_checks": ["Each is a ΔSCF shift in VASP, with a whole core hole, on r²SCAN's structure in a cell of 224 sites, and is positive for a higher binding energy. A small v is a vacancy. This method missed its lab check: r²SCAN's shifts of hosts' atoms were a mean 56% off those measured for the same bonds at surfaces, at interfaces and in films, mostly too large at charged defects and too small at neutral ones, and its shifts of guests were 89% off. That of Si–H in silicon had the wrong sign, and no metal's line was checked."], "members": [{"member": "F_O–H_i(-2)", "note": "The O is on or near a site of its own, 3.7 Å from the nearest part of the defect, and has 3 Be at 1.57 to 1.58 Å.", "r²SCAN": -2.09, "HSE06": -2.12, "PBEsol": -2.06}, {"member": "F_O–H_i(0)", "note": "The O is on or near a site of its own, 2.7 Å from the nearest part of the defect, and has 4 Be at 1.63 to 1.67 Å. It was chosen for its initial-state shift. Another O's initial-state shift in r²SCAN is the other way, -0.17 eV against this one's +0.24.", "r²SCAN": 0.19, "HSE06": 0.18, "PBEsol": 0.17}], "agreement": {"margin": 0.1, "all methods": {"on_each_member's_sign": {"agree": 2, "disagree": 0}, "on_each_pair's_order": {"agree": 1, "disagree": 0}}, "HSE06 against r²SCAN": {"on_each_member's_sign": {"agree": 2, "disagree": 0}, "on_each_pair's_order": {"agree": 1, "disagree": 0}, "mean_difference": -0.02, "mean_absolute_difference_as_percent_of_the_mean_size": 1.8, "mean_absolute_difference_in_changes_between_members_as_percent_of_their_mean_size": 0.9}, "PBEsol against r²SCAN": {"on_each_member's_sign": {"agree": 2, "disagree": 0}, "on_each_pair's_order": {"agree": 1, "disagree": 0}, "mean_difference": 0.005, "mean_absolute_difference_as_percent_of_the_mean_size": 2.2, "mean_absolute_difference_in_changes_between_members_as_percent_of_their_mean_size": 2.2}}}]}